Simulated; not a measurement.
{"material": "Pm-3m SrTiO₃(110) on F-43m SiC(110)", "family": "junctions of semiconductors and insulators", "design": {"substrate": "SiC", "film": "SrTiO3", "fit": 1}, "method": "One abrupt interface between two stoichiometric slabs in vacuum, at 0 K, with the film strained to the substrate. Indices are on the axes of each space group's standard setting. Each crystal was relaxed beforehand in r²SCAN+rVV10 in VASP. The learned potential PET-MAD ranked its faces and endings, and with D3 chose the arrangement, and but for magnetic metals and some other magnets set the film's thinning and inner displacements and each slab's far face, which DFT holds as they are. r²SCAN+rVV10 in our DFT code (PAW, 480 eV, dipole correction) relaxed up to 6 Å on each side of the interface, and the same atoms of each slab alone, for up to three pairs of endings. The values are those of the pair with the highest work of separation less the cost of its two cuts, which is the potential's less what the bare slabs gain in DFT. Band edges are those of the unstrained bulk crystals in HSE06, plus any spin–orbit shift from r²SCAN in VASP, lined up by the atoms' potentials in each slab's middle, and followed to the interface along any field there.", "check_against_measurements": {"summary": "The valence offsets were compared with published measurements on 103 pairs, whatever face was measured, and the conduction offsets on 40, many of them derived from measured gaps. They were 0.91 and 0.93 eV off (root mean square). Half of the valence offsets were within 0.38 eV, but 19 missed by over 1 eV, and the worst by 3.9 eV. Sorted afterwards, those with a face that is said to be made neutral by a partly filled plane, or with a warning of a field, did no better than predicting no change, and those with a gap of over 6 eV were about 1.2 eV off. The work and the dipole are unchecked. About a fifth of the library was added after this comparison: most of its magnets, ordered alloys and semimetals, every crystal of over 24 atoms, and those with Pr, Nd or a noble gas.", "properties": {"valence offset": {"bar": "missed, with a mean error in a change of 0.92 eV, against a bar of 0.35 and 1.76 for predicting no change", "least_change_taken_as_resolved": "0.95 eV"}, "conduction offset": {"bar": "missed, with a mean error in a change of 0.70 eV, against a bar of 0.35 and 1.42 for predicting no change", "least_change_taken_as_resolved": "0.95 eV"}}}, "known_limit": "Our DFT code often warns that a k-mesh, which is shifted off Γ, lacks the crystal's symmetry. For 107 bulk crystals with that warning, the HSE06 gaps were within 0.1 eV of VASP's. Its effect on the slabs is untested.", "warnings": ["Nothing tests how far the two crystals would react in time, or whether this interface could be grown. Other faces, endings or oxygen contents can give very different values."], "caution": "Some of these results are doubtful; see the notes after them.", "substrate": {"formula": "SiC", "space_group": "F-43m", "lattice_lengths_A": [4.35, 4.35, 4.35], "face": "(110)", "cells_in_the_ending": 1, "outer_planes_before_relaxing": "SiC, SiC at 1.5 Å", "on_the_relaxed_bare_face": "each element's outermost atom lies at a depth of 0.0 Å for C and 0.2 Å for Si", "hse06_gap_eV": 2.22, "r2scan_rvv10_gap_without_spin_orbit_coupling_eV": 1.68, "spin_orbit_coupling_included": false, "bare_ionisation_energy_eV": 6.72, "bare_electron_affinity_eV": 4.49}, "film": {"formula": "SrTiO3", "space_group": "Pm-3m", "lattice_lengths_A": [3.902, 3.902, 3.902], "face": "(110)", "cells_in_the_ending": 1, "outer_planes_before_relaxing": "O, SrTiO at 1.4 Å, O₂ at 2.8 Å (the cut goes through a plane of O₂, and leaves it partly filled, with O)", "on_the_relaxed_bare_face": "each element's outermost atom lies at a depth of 0.0 Å for O, 1.0 Å for Ti and 1.1 Å for Sr", "note": "The lattice lengths are the unstrained crystal's, and the bare levels the strained film's.", "hse06_gap_eV": 3.34, "r2scan_rvv10_gap_without_spin_orbit_coupling_eV": 2.27, "spin_orbit_coupling_included": true, "bare_ionisation_energy_eV": 7.55, "bare_electron_affinity_eV": 4.21}, "fit": "2 cells of SrTiO₃(110) on 3 of SiC(110), with [1-10] along [1-1-2], in 40.1 Å² and 142 atoms; the film is strained by −3.5% and −3.5% in the plane and +2.3% along its normal", "values": {"valence_offset_eV": -2.21, "conduction_offset_eV": -1.1, "work_of_separation_J_per_m2": 3.02, "shortest_distance_across_A": 1.67, "interface_dipole_eV": -1.38, "alignment": "staggered (type II), with the lower conduction edge in SrTiO₃ and the higher valence edge in SiC"}, "standard_errors": {}, "definitions": {"valence_offset_eV": "The film's valence edge less the substrate's.", "conduction_offset_eV": "The film's conduction edge less the substrate's.", "work_of_separation_J_per_m2": "The energy to part the interface into two relaxed slabs, with the film still strained.", "shortest_distance_across_A": "The shortest distance between an atom of the substrate and one of the film.", "interface_dipole_eV": "How far joining raises the film's levels against the substrate's, from where a common vacuum level puts them."}, "search": ["the learned potential PET-MAD, with D3's dispersion, relaxed 32 placings, and has a work of separation of 3.08 J/m² for this one", "SiC ends, before relaxing and in one cell of its face, in SiC, SiC at 1.5 Å", "SrTiO₃ ends, before relaxing and in one cell of its face, in O, SrTiO at 1.4 Å, O₂ at 2.8 Å (the cut goes through a plane of O₂, and leaves it partly filled, with O)"], "other_endings": [], "bonding": "shortest distance across 1.67 Å (O–Si, the film's atom first); contacts within 1.17 times their covalent radii and 0.7 Å of both atoms' shortest: O–Si 7.5 per nm² at 1.67–1.79 Å, Ti–C 5.0 per nm² at 2.25–2.28 Å, Sr–C 2.5 per nm² at 2.55 Å", "structure": {"cell_A": [[3.076, 4.35, 0.0], [-6.152, 4.35, 0.0], [0.0, 0.0, 50.4]], "symbols": "Si C Si C Si C Si C Si C Si C Si C Si C Si C Si C Si C Si C Si C Si C Si C Si C Si C Si C Si C Si C Si C Si C Si C Si C Si C Si C Si C Si C Si C Si C Si C Si C Si C Si C Si C Si C O Sr Ti O O O Sr Ti O O O Sr Ti O O O Sr Ti O O O Sr Ti O O O Sr Ti O O O Sr Ti O O O Sr Ti O O O Sr Ti O O O Sr Ti O O O Sr Ti O O O Sr Ti O O O Sr Ti O O O Sr Ti O O", "substrate_atoms": 72, "positions_from_the_learned_potential_A": [[-1.54, 6.3, 6.85], [-3.08, 5.48, 6.61], [-3.08, 4.35, 8.08], [-4.62, 3.29, 8.12], [-1.54, 6.52, 9.69], [-3.08, 5.43, 9.66], [-3.08, 4.35, 11.2], [-4.62, 3.27, 11.2], [-1.54, 6.53, 12.74], [-3.08, 5.44, 12.74], [-3.08, 4.35, 14.28], [-1.54, 7.61, 14.28], [-1.54, 6.53, 15.82], [-3.08, 5.44, 15.82], [-3.08, 4.35, 17.35], [-1.54, 7.61, 17.35], [-1.53, 6.53, 18.91], [-3.08, 5.44, 18.88], [-3.07, 4.36, 20.42], [-4.61, 3.26, 20.45], [-1.54, 6.54, 22.03], [-3.08, 5.47, 21.94], [-3.01, 4.24, 23.35], [-4.59, 3.28, 23.63], [-4.62, 6.3, 6.85], [-0.0, 1.13, 6.61], [-0.0, 0.0, 8.08], [1.54, 3.29, 8.12], [-4.62, 6.52, 9.69], [-0.0, 1.08, 9.66], [-0.0, 0.0, 11.2], [1.54, 3.27, 11.2], [-4.61, 6.53, 12.74], [0.0, 1.09, 12.74], [-6.15, 4.35, 14.28], [1.54, 3.26, 14.28], [1.54, 2.18, 15.82], [0.0, 1.09, 15.82], [-6.15, 4.35, 17.35], [1.54, 3.26, 17.35], [1.53, 2.18, 18.91], [0.0, 1.08, 18.88], [-3.07, 8.69, 20.42], [1.53, 3.26, 20.45], [1.52, 2.17, 22.05], [0.01, 1.07, 21.93], [-3.12, 8.64, 23.41], [1.51, 3.26, 23.58], [-1.54, 1.95, 6.85], [-0.0, 5.48, 6.61], [-0.0, 4.35, 8.08], [-1.54, 3.29, 8.12], [-1.54, 2.17, 9.69], [-0.0, 5.43, 9.66], [-0.0, 4.35, 11.2], [-1.54, 3.27, 11.2], [-1.54, 2.18, 12.74], [0.0, 5.44, 12.74], [0.0, 4.35, 14.28], [-1.54, 3.26, 14.28], [-1.54, 2.18, 15.82], [0.0, 5.44, 15.82], [0.0, 4.35, 17.35], [-1.54, 3.26, 17.35], [-1.54, 2.17, 18.88], [0.0, 5.44, 18.88], [-0.01, 4.35, 20.43], [-1.54, 3.26, 20.38], [-1.52, 2.16, 21.94], [0.0, 5.47, 21.96], [-0.02, 4.28, 23.4], [-1.51, 3.29, 23.3], [-0.57, 1.11, 43.79], [-4.58, 5.23, 42.63], [1.69, 4.3, 42.78], [-3.19, 7.19, 43.0], [0.72, 2.93, 41.35], [-0.85, 0.72, 41.21], [-3.07, 7.37, 39.84], [0.03, 1.96, 39.9], [-4.64, 5.15, 39.9], [-0.78, 0.82, 38.48], [0.76, 2.99, 38.48], [-4.62, 5.17, 37.06], [1.53, 4.08, 37.06], [-3.08, 7.35, 37.06], [0.76, 2.99, 35.65], [-0.78, 0.82, 35.65], [-3.08, 7.35, 34.24], [-0.01, 1.91, 34.24], [-4.62, 5.17, 34.24], [-0.78, 0.82, 32.83], [0.76, 2.99, 32.83], [-4.62, 5.17, 31.42], [1.53, 4.08, 31.42], [-3.08, 7.35, 31.42], [0.82, 3.0, 29.94], [-0.71, 0.82, 30.02], [-3.06, 7.34, 28.67], [-0.04, 1.91, 28.62], [-4.64, 5.15, 28.47], [-1.01, 0.87, 27.24], [0.61, 3.04, 27.04], [-4.59, 5.24, 26.04], [1.6, 4.08, 25.76], [-3.07, 7.36, 26.11], [-0.34, 0.93, 24.73], [-3.65, 3.29, 43.79], [-1.5, 3.06, 42.63], [-1.39, 6.48, 42.78], [-0.11, 5.02, 43.0], [-2.36, 5.11, 41.35], [-3.92, 2.89, 41.21], [0.01, 5.19, 39.84], [-3.05, 4.14, 39.9], [-1.56, 2.97, 39.9], [-3.85, 2.99, 38.48], [-2.31, 5.17, 38.48], [-1.54, 2.99, 37.06], [-1.54, 6.26, 37.06], [-0.01, 5.17, 37.06], [-2.31, 5.17, 35.65], [-3.85, 2.99, 35.65], [-0.01, 5.17, 34.24], [-3.08, 4.08, 34.24], [-1.54, 2.99, 34.24], [-3.85, 2.99, 32.83], [-2.31, 5.17, 32.83], [-1.54, 2.99, 31.42], [-1.54, 6.26, 31.42], [-0.01, 5.17, 31.42], [-2.39, 5.15, 30.03], [-3.91, 2.96, 29.92], [-0.02, 5.19, 28.68], [-3.02, 4.12, 28.56], [-1.54, 2.99, 28.74], [-3.67, 2.93, 26.94], [-2.11, 5.15, 27.27], [-1.51, 2.95, 25.83], [-1.6, 6.35, 25.6], [-0.03, 5.09, 25.01], [-2.7, 5.14, 24.71]], "relaxed_positions_A": [[-1.54, 6.3, 6.85], [-3.08, 5.48, 6.61], [-3.08, 4.35, 8.08], [-4.62, 3.29, 8.12], [-1.54, 6.52, 9.69], [-3.08, 5.43, 9.66], [-3.08, 4.35, 11.2], [-4.62, 3.27, 11.2], [-1.54, 6.53, 12.74], [-3.08, 5.44, 12.74], [-3.08, 4.35, 14.28], [-1.54, 7.61, 14.28], [-1.54, 6.53, 15.82], [-3.08, 5.44, 15.82], [-3.08, 4.35, 17.35], [-1.54, 7.61, 17.35], [-1.53, 6.53, 18.9], [-3.08, 5.45, 18.89], [-3.07, 4.36, 20.42], [-4.61, 3.27, 20.45], [-1.53, 6.54, 22.02], [-3.08, 5.47, 21.96], [-2.99, 4.26, 23.36], [-4.59, 3.29, 23.64], [-4.62, 6.3, 6.85], [-0.0, 1.13, 6.61], [-0.0, 0.0, 8.08], [1.54, 3.29, 8.12], [-4.62, 6.52, 9.69], [-0.0, 1.08, 9.66], [-0.0, 0.0, 11.2], [1.54, 3.27, 11.2], [-4.61, 6.53, 12.74], [0.0, 1.09, 12.74], [-6.15, 4.35, 14.28], [1.54, 3.26, 14.28], [1.54, 2.18, 15.82], [0.0, 1.09, 15.82], [-6.15, 4.35, 17.35], [1.54, 3.26, 17.35], [1.53, 2.18, 18.91], [0.0, 1.08, 18.89], [-3.07, 8.69, 20.42], [1.53, 3.26, 20.46], [1.53, 2.18, 22.04], [0.01, 1.07, 21.94], [-3.11, 8.66, 23.43], [1.51, 3.27, 23.6], [-1.54, 1.95, 6.85], [-0.0, 5.48, 6.61], [-0.0, 4.35, 8.08], [-1.54, 3.29, 8.12], [-1.54, 2.17, 9.69], [-0.0, 5.43, 9.66], [-0.0, 4.35, 11.2], [-1.54, 3.27, 11.2], [-1.54, 2.18, 12.74], [0.0, 5.44, 12.74], [0.0, 4.35, 14.28], [-1.54, 3.26, 14.28], [-1.54, 2.18, 15.82], [0.0, 5.44, 15.82], [0.0, 4.35, 17.35], [-1.54, 3.26, 17.35], [-1.54, 2.18, 18.88], [0.0, 5.44, 18.89], [-0.01, 4.35, 20.43], [-1.53, 3.26, 20.39], [-1.52, 2.17, 21.94], [0.01, 5.47, 21.98], [-0.03, 4.29, 23.41], [-1.51, 3.28, 23.34], [-0.59, 1.09, 43.81], [-4.59, 5.21, 42.64], [1.67, 4.27, 42.8], [-3.21, 7.17, 43.01], [0.7, 2.91, 41.37], [-0.86, 0.69, 41.23], [-3.08, 7.34, 39.85], [0.01, 1.93, 39.91], [-4.65, 5.12, 39.91], [-0.79, 0.79, 38.49], [0.75, 2.97, 38.49], [-4.64, 5.14, 37.08], [1.52, 4.06, 37.08], [-3.1, 7.32, 37.08], [0.75, 2.97, 35.67], [-0.79, 0.79, 35.67], [-3.1, 7.32, 34.26], [-0.02, 1.88, 34.26], [-4.64, 5.14, 34.26], [-0.79, 0.79, 32.84], [0.75, 2.97, 32.84], [-4.64, 5.14, 31.43], [1.52, 4.06, 31.43], [-3.1, 7.32, 31.43], [0.81, 2.99, 29.97], [-0.72, 0.81, 30.07], [-3.07, 7.32, 28.66], [-0.06, 1.88, 28.63], [-4.66, 5.12, 28.51], [-0.99, 0.87, 27.28], [0.63, 3.06, 27.09], [-4.58, 5.24, 26.08], [1.6, 4.07, 25.73], [-3.07, 7.36, 26.12], [-0.33, 0.94, 24.76], [-3.66, 3.26, 43.81], [-1.52, 3.03, 42.64], [-1.41, 6.45, 42.8], [-0.13, 4.99, 43.01], [-2.37, 5.08, 41.37], [-3.94, 2.87, 41.23], [-0.01, 5.17, 39.85], [-3.06, 4.11, 39.91], [-1.58, 2.95, 39.91], [-3.87, 2.97, 38.49], [-2.33, 5.14, 38.49], [-1.56, 2.97, 37.08], [-1.56, 6.23, 37.08], [-0.02, 5.14, 37.08], [-2.33, 5.14, 35.67], [-3.87, 2.97, 35.67], [-0.02, 5.14, 34.26], [-3.1, 4.06, 34.26], [-1.56, 2.97, 34.26], [-3.87, 2.97, 32.84], [-2.33, 5.14, 32.84], [-1.56, 2.97, 31.43], [-1.56, 6.23, 31.43], [-0.02, 5.14, 31.43], [-2.42, 5.11, 30.08], [-3.94, 2.92, 29.96], [-0.03, 5.17, 28.67], [-3.03, 4.09, 28.58], [-1.56, 2.96, 28.79], [-3.68, 2.9, 26.96], [-2.15, 5.12, 27.34], [-1.51, 2.96, 25.87], [-1.59, 6.4, 25.51], [-0.04, 5.09, 25.01], [-2.7, 5.14, 24.75]], "largest_force_eV_per_A": 0.045}, "notes_on_the_results": {"warnings": ["The slab of SiC carries a field, by which its levels are put 0.12 eV higher at the interface than in its middle. The values are less sure for that.", "Alone, the slab of SiC has states deep in its gap, as a face that isn't fully reconstructed does. Its bare levels, the dipole and the work may therefore be far from a real surface's, and so may the line-up where the crystals hardly bond.", "In the slab of SrTiO₃, the elements' potentials have shifted from the bulk's by amounts that differ by 0.37 eV, and their mean places its edges.", "SrTiO₃'s bare levels, and so the dipole, are those of its partly filled plane, and may be far from a real surface's. So may the line-up, where the crystals hardly bond.", "The joined cell has rearranged, moving an atom of O in SrTiO₃ by 2.5 Å, and another search could end elsewhere."]}, "run_times": ["structure search with the learned potential PET-MAD and D3 (142 atoms): 482 s on 16 vCPUs (AMD EPYC).", "r²SCAN+rVV10 potentials and edges of a bulk crystal in our DFT code, 2 runs (2 to 5 atoms): 4 to 6 s each on 16 vCPUs (AMD EPYC, Intel Xeon).", "HSE06 band edges of a bulk crystal in our DFT code, 2 runs (2 to 5 atoms): 5 to 8 s each on 16 vCPUs (Intel Xeon).", "r²SCAN+rVV10 relaxation of a slab in our DFT code, 3 runs (70 to 142 atoms): 46 to 222 s each on 16 vCPUs (AMD EPYC, Intel Xeon).", "r²SCAN+rVV10 single point of a slab in our DFT code, 3 runs (70 to 142 atoms): 28 to 156 s each on 16 vCPUs (AMD EPYC, Intel Xeon)."]}